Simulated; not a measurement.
{"property": "energy of slip along a plane", "host": "NiSi2", "host_structure": "fluorite-type", "slip": "slip by [1 0 0] on (0 0 1)", "condition": "−2% of biaxial strain", "series": ["The slip by [1 0 0] on (0 0 1) in fluorite-type NiSi2, by biaxial strain"], "definition": "It's the generalised stacking-fault energy: the excess over the perfect crystal, for each unit of area, as the crystal above a plane slips on that below. Its highest value is the unstable fault energy, and isn't a dislocation's Peierls barrier. On the straight path the atoms and the cell relax only along the normal. Its second half mirrors its first. On the free path they also relax sideways, at right angles to the vector. No atom relaxes along the vector, and the plane keeps its smallest cell, so a lower route may exist. Where the plane has unlike gaps between its layers of atoms, the curve is for one of them, which the structure shows. The strain lies in the fault's plane, and the crystal is free along the normal.", "method": "r²SCAN, with plane waves and PAW, in a leaning periodic cell of 24 atoms with no vacuum, and one slip plane in its 22 Å. The learned potential PET-MAD mapped 187 shifts, up to 1.9 Å to either side of the straight path, in the unstrained neutral crystal. Its lowest route gave the free path's starts. The plane waves faded out smoothly about a cutoff of 480 eV, with Gaussian smearing of 0.2 eV, and energies are taken to zero width. It was relaxed on 9×9×2 k-points, and its energy is on 15×15×2. The DFT code's search for lower electronic states ran on each final structure, and included magnetic ones. PBEsol, RPBE and LDA repeated the highest points as single points on r²SCAN's structures, at 360, 360 and 360 eV. The structures were scaled by 1.001 for PBEsol, 1.017 for RPBE and 0.993 for LDA, which brings the pure host to that functional's own volume. There is no spin–orbit coupling, and no vibration or temperature. Neighbours are listed out to 2.85 Å, or to 1.22 times the nearest one's distance if that is more.", "known_errors": "The energy of slip hasn't been checked against measurements. Cells half as long again moved six curves' tops by 0.3% on average. A search on a wider grid, with about four times the points, found no lower unbroken path for any of 20 curves drawn at random. The effect of strain or of carriers hasn't been checked against measurements.", "geometry_r2SCAN": {"vector_in_the_printed_cells_ang": [3.732, 3.732, 0.0], "its_length_ang": 5.278, "gap_between_the_atomic_planes_ang": 1.385}, "straight_path": {"highest_energy_mJ_per_m2": {"r2SCAN": 1770, "PBEsol": 1632, "RPBE": 1492, "LDA": 1681}, "agreement": "The methods agree on the sign. They span 278, or 17% of their mean size.", "its_share_of_the_vector": 0.42, "steepest_slope_r2SCAN_GPa": 16.99, "curve_r2SCAN": {"share_of_the_vector": [0.062, 0.125, 0.188, 0.25, 0.312, 0.375, 0.42, 0.438, 0.5], "energy_mJ_per_m2": [340, 869, 1202, 1402, 1573, 1724, 1770, 1758, 1597], "restoring_stress_GPa": [16.89, 13.59, 7.3, 5.28, 5.02, 3.7, -0.71, -4.19, 0.0], "expansion_along_the_normal_ang": [0.07, 0.24, 0.37, 0.43, 0.44, 0.41, 0.26, 0.14, -0.05], "shortest_distance_across_the_plane_ang": ["Si–Ni 2.22", "Si–Ni 2.24", "Si–Ni 2.29", "Si–Ni 2.32", "Si–Ni 2.35", "Si–Ni 2.37", "Si–Ni 2.34", "Si–Ni 2.30", "Si–Ni 2.32"]}, "at_the_highest_point_r2SCAN": {"on_the_coarser_mesh_mJ_per_m2": 1771, "nearest_inequivalent_atoms": [{"element": "Si", "height_ang": -3.69, "neighbours_ang": "2 Ni at 2.296, 2 Ni at 2.326, 4 Si at 2.639, 1 Si at 2.753, 1 Si at 2.842", "bader_charge_e": 0.56}, {"element": "Ni", "height_ang": -2.36, "neighbours_ang": "4 Si at 2.296, 4 Si at 2.397", "bader_charge_e": -0.82}, {"element": "Si", "height_ang": -0.85, "neighbours_ang": "1 Ni at 2.335, 2 Ni at 2.397, 4 Si at 2.639, 1 Ni at 2.772, 1 Si at 2.842", "bader_charge_e": 0.17}, {"element": "Ni", "height_ang": 0.85, "neighbours_ang": "4 Si at 2.272, 2 Si at 2.335, 2 Si at 2.772", "bader_charge_e": -0.76}, {"element": "Si", "height_ang": 2.15, "neighbours_ang": "2 Ni at 2.272, 2 Ni at 2.339, 4 Si at 2.639, 1 Si at 2.761", "bader_charge_e": 0.58}, {"element": "Ni", "height_ang": 3.56, "neighbours_ang": "4 Si at 2.305, 4 Si at 2.339", "bader_charge_e": -1.06}], "cell_ang": [[3.732, 0.0, 0.0], [0.0, 3.732, 0.0], [1.568, 1.568, 22.408]], "atoms_ang": ["Ni 1.866 1.866 0.575", "Si 1.866 3.732 1.960", "Si 3.732 1.866 1.960", "Ni 3.732 3.732 3.340", "Si 3.732 1.866 4.721", "Si 1.866 3.732 4.721", "Ni 1.866 1.866 6.086", "Si 1.866 3.732 7.474", "Si 3.732 1.866 7.474", "Ni 3.732 3.732 8.811", "Si 3.732 1.866 10.316", "Si 1.866 3.732 10.316", "Ni 3.434 3.434 12.021", "Si 3.434 1.568 13.316", "Si 1.568 3.434 13.316", "Ni 1.568 1.568 14.726", "Si 1.568 3.434 16.078", "Si 3.434 1.568 16.078", "Ni 3.434 3.434 17.459", "Si 3.434 1.568 18.833", "Si 1.568 3.434 18.833", "Ni 1.568 1.568 20.214", "Si 1.568 3.434 21.599", "Si 3.434 1.568 21.599"]}}, "free_path": {"highest_energy_mJ_per_m2": {"r2SCAN": 1694, "PBEsol": 1577, "RPBE": 1424, "LDA": 1618}, "its_share_of_the_vector": 0.38, "curve_r2SCAN": {"share_of_the_vector": [0.062, 0.125, 0.188, 0.25, 0.312, 0.375, 0.438, 0.5, 0.562, 0.625, 0.688, 0.75, 0.812, 0.875, 0.938], "energy_mJ_per_m2": [295, 808, 1171, 1387, 1559, 1694, 1634, 1597, 1634, 1694, 1559, 1387, 1171, 808, 295], "restoring_stress_GPa": [15.35, 13.96, 7.99, 5.48, 4.92, 2.61, -4.36, 0.06, 4.34, -2.62, -4.93, -5.5, -7.99, -13.92, -15.37], "expansion_along_the_normal_ang": [0.05, 0.4, 0.41, 0.33, -0.05, -0.05, -0.05, 0.33, 0.41, 0.4, 0.05], "move_to_the_side_ang": [0.0, 0.0, 0.0, 0.0, 0.0, 0.0, 0.0, 0.0, 0.0, 0.0, 0.0, 0.0, 0.0, 0.0, 0.0], "shortest_distance_across_the_plane_ang": ["Si–Ni 2.24", "Si–Ni 2.24", "Si–Ni 2.29", "Si–Ni 2.32", "Si–Ni 2.35", "Si–Ni 2.34", "Si–Ni 2.24", "Si–Ni 2.32", "Si–Ni 2.24", "Si–Ni 2.34", "Si–Ni 2.35", "Si–Ni 2.32", "Si–Ni 2.29", "Si–Ni 2.24", "Si–Ni 2.24"]}, "at_the_highest_point_r2SCAN": {"on_the_coarser_mesh_mJ_per_m2": 1721, "nearest_inequivalent_atoms": [{"element": "Ni", "height_ang": -2.4, "neighbours_ang": "4 Si at 2.294, 2 Si at 2.364, 2 Si at 2.446", "bader_charge_e": -0.83}, {"element": "Si", "height_ang": -0.88, "neighbours_ang": "1 Ni at 2.345, 1 Ni at 2.364, 1 Ni at 2.446, 1 Si at 2.490, 2 Si at 2.643, 1 Si at 2.788, 1 Si at 2.850", "bader_charge_e": 0.17}, {"element": "Ni", "height_ang": 0.88, "neighbours_ang": "2 Si at 2.265, 2 Si at 2.271, 2 Si at 2.345", "bader_charge_e": -0.75}, {"element": "Si", "height_ang": 2.17, "neighbours_ang": "1 Ni at 2.265, 1 Ni at 2.271, 1 Ni at 2.345, 1 Ni at 2.351, 1 Si at 2.629, 2 Si at 2.639, 1 Si at 2.649, 1 Si at 2.768", "bader_charge_e": 0.58}, {"element": "Si", "height_ang": 2.17, "neighbours_ang": "1 Ni at 2.265, 1 Ni at 2.271, 1 Ni at 2.345, 1 Ni at 2.350, 1 Si at 2.629, 2 Si at 2.639, 1 Si at 2.649, 1 Si at 2.768", "bader_charge_e": 0.58}, {"element": "Ni", "height_ang": 3.6, "neighbours_ang": "4 Si at 2.300, 2 Si at 2.345, 2 Si at 2.351", "bader_charge_e": -1.07}], "cell_ang": [[3.732, 0.0, 0.0], [0.0, 3.732, 0.0], [1.4, 1.4, 22.481]], "atoms_ang": ["Ni 1.867 1.865 0.606", "Si 1.866 3.733 1.992", "Si 3.734 1.864 1.992", "Ni 3.733 3.732 3.373", "Si 3.732 1.866 4.754", "Si 1.868 3.731 4.754", "Ni 1.867 1.865 6.114", "Si 1.868 3.731 7.506", "Si 3.732 1.866 7.506", "Ni 3.733 3.732 8.839", "Si 3.786 1.813 10.355", "Si 1.814 3.784 10.355", "Ni 3.267 3.265 12.121", "Si 3.270 1.395 13.410", "Si 1.397 3.269 13.410", "Ni 1.400 1.399 14.834", "Si 1.400 3.266 16.178", "Si 3.267 1.399 16.178", "Ni 3.267 3.265 17.562", "Si 3.265 1.401 18.932", "Si 1.402 3.264 18.932", "Ni 1.400 1.399 20.315", "Si 1.399 3.267 21.700", "Si 3.268 1.398 21.700"]}}, "perfect_crystal_r2SCAN": {"space_group": "Fm-3m (225)", "unstrained_cell_to_which_the_indices_refer": {"a_ang": 5.386, "b_ang": 5.386, "c_ang": 5.386, "alpha": 90.0, "beta": 90.0, "gamma": 90.0}, "bulk_modulus_at_fixed_shape_and_sites_GPa": 162, "stress_xx_yy_zz_GPa_tension_positive": [-3.3, -3.3, -0.1], "atoms": [{"element": "Ni", "neighbours_ang": "8 Si at 2.324", "bader_charge_e": -1.01}, {"element": "Si", "neighbours_ang": "4 Ni at 2.324, 4 Si at 2.639, 2 Si at 2.769", "bader_charge_e": 0.51}]}, "run_times": ["r²SCAN relaxation of the perfect crystal, in the DFT code (3 atoms): 17 s on 8 vCPUs (AMD EPYC).", "a search of paths of slip on the learned potential PET-MAD (15 atoms): 38 s on 16 vCPUs (AMD EPYC).", "r²SCAN single points of the perfect crystal, in the DFT code (24 atoms): 276 s on 8 vCPUs (Intel Xeon).", "r²SCAN relaxations and single points along a slip, in the DFT code, 4 runs (24 atoms): 306 to 8,146 s each on 16 vCPUs (AMD EPYC, AMD EPYC 9755, Intel Xeon, Intel Xeon 6975P-C).", "PBEsol search for the perfect crystal's volume, in the DFT code (3 atoms): 7 s on 8 vCPUs (AMD EPYC).", "PBEsol single points on r²SCAN's structures, in the DFT code (24 atoms): 179 s on 16 vCPUs (AMD EPYC).", "RPBE search for the perfect crystal's volume, in the DFT code (3 atoms): 8 s on 8 vCPUs (AMD EPYC).", "RPBE single points on r²SCAN's structures, in the DFT code (24 atoms): 337 s on 16 vCPUs (Intel Xeon).", "LDA search for the perfect crystal's volume, in the DFT code (3 atoms): 5 s on 8 vCPUs (AMD EPYC).", "LDA single points on r²SCAN's structures, in the DFT code (24 atoms): 247 s on 16 vCPUs (Intel Xeon)."]}